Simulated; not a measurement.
{"formula": "Na4CaGe2Se6", "space_group": "C2", "property": "Bader charges", "method": {"name": "r²SCAN+rVV10, with Bader's analysis of the density", "program": "our DFT code", "known_error": "In our tests on over 100 crystals, our DFT code's and VASP's mean charges of an element differed by 0.01 e in the median, and by about 0.3 e at most, in perchlorates, where our DFT code's match a calculation with all the electrons."}, "notes": ["A Bader charge is not an oxidation state: in a salt it's usually smaller, and in an alloy it also counts how the atoms share the space.", "Our own script averages the atoms' charges, and gives any maximum of the density on a bond between two like atoms of a non-metal or metalloid to those atoms.", "The remaining notes are on the crystal's structure and ground state.", "The gap in r²SCAN+rVV10 is typically 20 to 30% too narrow, by our tests."], "values": {"mean_charges_e": {"Na": 0.86, "Ca": 1.5, "Ge": 0.8, "Se": -1.09}, "mean_basin_volumes_Å3": {"Na": 9.8, "Ca": 14.0, "Ge": 16.4, "Se": 39.5}}, "structure": {"cell": {"a": 7.855, "b": 12.188, "c": 7.057, "beta": 107.03}, "sites": [["Na", "2a", 0, 0, 0], ["Na", "2a", 0, 0.3086, 0], ["Na", "2a", 0, 0.6644, 0], ["Na", "2b", 0, 0.8403, 0.5], ["Ca", "2b", 0, 0.482, 0.5], ["Ge", "4c", 0.161, 0.1582, 0.5586], ["Se", "4c", 0.2401, 0.6554, 0.7261], ["Se", "4c", 0.2413, 0.5004, 0.2453], ["Se", "4c", 0.245, 0.3198, 0.75]], "relaxed_in": "r²SCAN+rVV10", "starting_structure": "a guess, made by putting other elements into another crystal's structure, and relaxing or resizing it with learned potentials"}, "ground_state": {"method": "r²SCAN+rVV10", "program": "our DFT code", "energy_above_hull_meV_per_atom": 0, "magnetic_order": "none"}, "run_times": {"this_property": ["Our DFT code, r²SCAN+rVV10 single point with Bader charges (13 atoms, 150 k-points): 15 s on 16 vCPUs (AMD EPYC)."]}}